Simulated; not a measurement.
{"formula": "TiTa3S6", "space_group": "P6_322", "property": "plasma frequency and Fermi velocity", "method": {"name": "r²SCAN", "program": "The DFT code and BoltzTraP2 26.3.1", "known_error": "In our tests on 28 metals, its plasma frequencies missed the measured ones by 13% in the median and were mostly too high, most of all in the magnets Fe and FeSn, at 1.7 and 2.6 times the measured."}, "notes": ["BoltzTraP2 interpolated the bands from 278 irreducible k-points. The sums over the Fermi surface are at 300 K, without spin–orbit coupling. The plasma frequency is Drude's, unscreened. All electrons are taken to have one mean free path λ, which isn't calculated. Correlations that make electrons heavier are left out.", "These are the figures of the magnetic order that is given, and can change much with that order.", "The remaining notes are on the crystal's structure and ground state.", "Without a U, r²SCAN can turn an insulating sulfide or selenide with moments into a metal, as r²SCAN did GaV₄S₈ in our tests, though most such metals had no gap in HSE06 either.", "r²SCAN can give a metal moments that are too large, or that the real one lacks, and can choose the wrong order."], "caution": "Some of these results are doubtful; see the notes after them.", "structure": {"cell": {"a": 5.756, "c": 12.579}, "sites": [["Ti", "2c", "1/3", "2/3", 0.25], ["Ta", "2a", 0, 0, 0], ["Ta", "4f", "1/3", "2/3", 0.5018], ["S", "12i", 0.0014, 0.3331, 0.125]], "relaxed_in": "r²SCAN", "starting_structure": "a guess, made by putting other elements into another crystal's structure, and relaxing or resizing it with learned potentials"}, "values": {"plasma_frequency_eV": 0.67, "rms_fermi_velocity_1e5_m_per_s": 2.04, "resistivity_times_mean_free_path_1e-16_ohm_m2": 325, "lowest_plasma_frequency_eV": 0.64, "highest_plasma_frequency_eV": 0.72, "resistivity_times_mean_free_path_along_best_axis_1e-16_ohm_m2": 285, "resistivity_times_mean_free_path_along_worst_axis_1e-16_ohm_m2": 349, "spin_polarisation_of_current_percent": 7}, "ground_state": {"method": "r²SCAN", "program": "dft", "energy_above_hull_meV_per_atom": 0, "magnetic_order": "ferromagnetic", "kind_of_order_is_decided_in_this_method": false}, "notes_on_the_results": {"notes": ["The plasma frequency is 0.64 eV in the ab plane and 0.72 along c, with a root mean square of 0.67.", "The resistivity times λ is 349 × 10⁻¹⁶ Ω m² in the ab plane and 285 along c, with a harmonic mean of 325.", "The mean plasma frequency is 0.49 eV for the majority spin and 0.46 eV for the minority spin, which add in squares. In these sums the two spins have 0.07 and 0.01 states per eV and atom, with root-mean-square velocities of 1.56 and 4.67 × 10⁵ m/s. With one relaxation time, the current's spin polarisation is 7%, in favour of the majority spin.", "In this method it has few carriers, whose number rests on a slight overlap of the bands, so these figures are only rough.", "The remaining notes are on the crystal's structure and ground state.", "The magnetic order is undecided, since the lowest states are too close to rank with confidence."]}, "run_times": {"this_property": ["r²SCAN single point with band energies, 5 runs (20 atoms, 252 k-points, spin-polarised): from 51 s (bands at 46 k-points) to 3.2 min (bands at 320 k-points) on 16 vCPUs (AMD EPYC), summing to 8.8 min.", "BoltzTraP2, band interpolation and Boltzmann transport, 3 runs (20 atoms): from 4 s (13 bands, 278 irreducible k-points) to 5 s (12 bands, 118 irreducible k-points) on 4 vCPUs (AMD EPYC), summing to 14 s.", "Together these used 2.4 vCPU-hours."]}}